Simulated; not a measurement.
{"material": "Cmcm YGe₃(001) on P-3m1 AgBiS₂(0001)", "family": "metals on semiconductors and insulators", "design": {"substrate": "AgBiS2", "film": "YGe3", "fit": 1}, "method": "Our DFT code. r²SCAN+rVV10 with PAW at 480 eV and a dipole correction, on two stoichiometric slabs that meet at one interface, in vacuum. A metal's slab is about 12 Å thick, and another's about 18 to 22 Å, or less in the densest crystals. The learned potential PET-MAD, with D3, thins the strained film, relaxes each slab's far face, and searches the placings of a few stored endings. It moves a magnetic metal, and some other magnets, only as a whole, and those thin as a usual metal does. For up to three pairs of endings, DFT then relaxes up to 6 Å on each side of the interface, with the rest of the film rigid, and the same atoms of each slab alone. The values are those of the pair with the highest work of separation less the cost of its two cuts, which is the potential's less what the bare slabs gain in DFT. Band edges are the unstrained bulk crystals' in HSE06, plus spin–orbit shifts from r²SCAN in VASP where an element is as heavy as Cu (in a magnet, only with Se, Br, Te or I). They are lined up by the atoms' potentials in each slab's middle, and followed to the interface along any field there. Where a metal's carriers enter r²SCAN's own bands, they are read just behind the relaxed atoms. The crystals were relaxed once beforehand in VASP's r²SCAN+rVV10, and PET-MAD ranked their faces.", "check_against_measurements": {"summary": "The barriers were compared with published measurements on 249 pairs, whatever face was measured and with a pair's two barriers related by its measured gap, and were 0.45 eV off for electrons and 0.53 for holes (root mean square), with the largest misses on wide gaps. Their differences between two substrates under one metal beat predicting none, though for electrons only narrowly without the gaps of over 5 eV, but those between two metals on one substrate didn't: they were 0.44 eV off against 0.38, though 70% of those measured at 0.2 eV or more had the right sign. The works were compared with those of 62 pairs, mostly from liquid drops on ceramics or glass and then raised by 28% (the median by which the solid metals' calculated surface energies exceed their liquids' measured surface tensions), and were 0.76 J/m² too high on average, most of all on nitrides, SiC and diamond, and their differences were worse than predicting none (1.04 against 0.54 J/m²). The dipole is unchecked. Where two metals' barriers were calculated to differ by 0.65 eV or more, the measured difference was typically a third of that, so a ranking of metals is the calculation's, and may not hold in real contacts. The 25 electron barriers that were calculated at 0.6 eV or less, with 1.5 eV or more for holes, were 0.5 eV too low on average. About a fifth of the library was added after this comparison: most of its magnets, ordered alloys and semimetals, every crystal of over 24 atoms, and those with Pr, Nd or a noble gas. Eleven electron barriers with those metals, seven of them Cr's, were then 0.77 eV off, or 0.43 without Cr on BN, which was 2.2 eV too low. Three more were stopped unfinished.", "properties": {"electron barrier": {"bar": "missed, with an error in a change of substrate of 0.63 eV, against a bar of 0.40 and 1.31 for predicting no change", "least_change_taken_as_resolved": "0.65 eV"}, "hole barrier": {"bar": "missed, with an error in a change of substrate of 0.80 eV, against a bar of 0.40 and 1.71 for predicting no change", "least_change_taken_as_resolved": "0.8 eV"}}, "failed": {"a barrier's change between two metals on one substrate": "an error of 0.44 eV, against a bar of 0.40 and 0.38 for predicting no change", "work of separation": "an error in a change of 1.04 J/m², against a bar of 0.45 and 0.54 for predicting no change"}}, "known_limit": "Against measurements of liquid metals on crystals with a gap, this method's works of separation did worse than predicting no change. They are those of ideal, clean faces, and can be many times the measured ones, above all on diamond, SiC and nitrides.", "no_result": "The band edges of bulk AgBiS₂ couldn't be calculated, so no DFT was run on the interface. The electrons did not reach self-consistency.", "run_times": ["r²SCAN+rVV10 potentials and edges of a bulk crystal in our DFT code (12 atoms): 5 s on 16 vCPUs (AMD EPYC).", "HSE06 band edges of a bulk crystal in our DFT code (12 atoms): 21 s on 16 vCPUs (Intel Xeon).", "a step, with no result: 388 s on 16 vCPUs (AMD EPYC).", "structure search with the learned potential PET-MAD and D3 (192 atoms): 554 s on 16 vCPUs (AMD EPYC)."]}